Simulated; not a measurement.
{"property": "local vibrational modes of a defect", "host": "In₀.₅Ga₀.₅As, with In and Ga in alternate (001) planes (the real alloy is mostly random)", "formula": "InGaAs2", "defect": "Si on a site of In paired with Zn on a site of Ga", "symbol": "Si_In–Zn_Ga", "charge": "0", "space_group_of_the_host": "P-4m2", "series": ["Local modes of Si on a site of In paired with another defect, in In₀.₅Ga₀.₅As, with In and Ga in alternate (001) planes (the real alloy is mostly random)", "Local modes of Si_In–Zn_Ga in In₀.₅Ga₀.₅As, with In and Ga in alternate (001) planes (the real alloy is mostly random), by charge", "Local modes of Si_In–Zn_Ga(0) across hosts"], "method": "Every value is calculated by DFT, and not measured, in the plane-wave PAW program VASP 6.6.1, and is in the meta-GGA r²SCAN unless it's under another method's name. The cell has 64 sites, on the lattice of r²SCAN in our DFT code, with a shifted 2×2×2 k-mesh, a cutoff of 500 eV and the PAW files As_GW, Ga_d_GW, In_d, Si and Zn_GW. Each run began with a rough one in PBEsol. The form and spin that it starts from were the lowest at this charge in HSE06, in a search of many sites, shapes and spins in our DFT code, on an earlier build, in which this charge is stable for some Fermi levels. That leaves out states whose carrier spreads into the host's bands. Such a search misses a lower form in about 4% of cases. r²SCAN relaxed that start, and moved the light atom (Si#1) by ±0.02 Å along three axes. The other force constants began as the perfect supercell's in r²SCAN, with guessed springs for new bonds. Those that a local mode needs were then calculated, by further moves along it, until at least 95% of it lay along calculated moves. That analysis is by our own code. To compare methods, r²SCAN, the screened hybrid HSE06 and the GGAs PBEsol and RPBE were each set to relax the defect in a cell of 64 sites with one k-point, and to move it there along the highest of those modes, up to three (only the highest of a degenerate set), allowing for a small change in their shape. All keep that one lattice. Each method's own would change its values. There is no dispersion term, spin–orbit coupling, temperature or zero-point expansion of the lattice.", "lab_check": "For modes of heavier atoms, r²SCAN passed a check against 45 measured lines in semiconductors, with none in an oxide. It found no mode for one. Its harmonic values of the rest were 2.0% off on average and 9% at worst, and its changes between defects in one host were 8% off, with the right sign in 269 of the 270 that were over 3%. HSE06 was about 2% off, and PBEsol and RPBE 3 to 4% too low. Over both H and heavier atoms, 45 isotope shifts were 4.6% off. Most of the measured lines were read in abstracts, reviews and tables, and no mode in a gap of the host's bands was among them.", "known_error": "No larger cell was tried in this host. In silicon, a cell of this size with this k-mesh mostly gave wavenumbers up to 3% lower than one of 216 sites, and another structure for H beside Pt or Ag. Harder PAW files at 950 eV changed 115 defects' modes by 0.5% on average and 7% at most. Moving every atom changed three defects' by at most 0.2%. A mode near a band's edge can count as local in one cell and not in another, and one can be missed if it's weakly localised, above all in a gap, or if it lies mostly on a displaced neighbour. Under 1,000 cm⁻¹ HSE06's values, which come from its forces, are now and then rough. ", "definitions": "A local mode here lies outside the perfect crystal's phonon bands (over 1% above their top, or in a gap and 2.5% clear of them), and has at least 30% of its kinetic energy on the light atoms and their neighbours. The defect's other atoms may have modes of their own, which are given apart, and only where they were calculated and lie over 2% above the bands. The point group is that of the atoms within about 3 Å of the defect, to 0.05 Å. Modes that it makes degenerate are given as one, at their mean, since the cell's shape and its k-points can split them, and can lower the point group too. Wavenumbers are harmonic unless they're called anharmonic, and are for each element's commonest isotope. Whether a mode shows in infrared absorption or Raman scattering isn't calculated. A light atom's force constants and own wavenumbers are with every other atom held, along its three principal axes, and aren't lines of a spectrum. Its quartiles are those of the wavenumbers among which its kinetic energy along that axis is shared once all atoms move. Inside the host's bands these are rough, since they rest mostly on the perfect crystal's force constants, and are no sharp lines. A small v is a vacancy.", "notes": ["The perfect host's force constants were partly calculated with the PAW file In_d_GW in place of In_d."], "structure_in_r²SCAN": {"shape": "One Si lies on a 4-fold site of In, with 4 As at 2.39 to 2.43 Å. One Zn lies on a 4-fold site of Ga, with 4 As at 2.46 to 2.54 Å. Those two atoms are 4.13 Å apart.", "point_group": "C1", "atoms_Å": {"Si#1": "0.000 0.000 0.000", "As#2": "-0.025 -1.893 1.465", "As#3": "1.916 0.022 -1.474", "As#4": "-0.021 1.940 1.460", "As#5": "-1.947 0.011 -1.452", "Zn#6": "-2.098 -2.023 2.921"}, "largest_force_left_eV/Å": 0.009}, "electrons_in_r²SCAN": {"net_spin_μB": 0, "least_gap_within_one_spin_at_the_k_point_eV": 1.29, "energies_of_other_net_spins_above_it_unrelaxed_with_64_sites_and_one_k_point_eV": {"2 μB": 1.31}}, "top_of_the_host's_phonon_bands_in_r²SCAN": "267 cm⁻¹, from the force constants of a perfect cell of 216 sites. Those lack the long-range field of the longest longitudinal optical waves, which may lie higher, or in a gap. Without that field a gap among the optical bands can also close, and a mode in it then isn't listed.", "local_modes": [{"r²SCAN_wavenumber_cm⁻¹": 365, "degeneracy": 1, "lies": "37% above the host's phonon bands", "shares_of_its_kinetic_energy": {"Si#1": 0.83, "As#2": 0.1, "As#3": 0.04}, "moves_for_a_longest_of_1": {"Si#1": "0.24 0.58 -0.78", "As#2": "-0.02 -0.16 0.13", "As#3": "-0.10 -0.03 0.10", "As#5": "0.02 -0.03 0.06"}, "changes_of_bonds_with_those_moves": {"Si#1–As#2": 1.15, "Si#1–As#3": -0.81, "Si#1–As#5": -0.33}, "direction_of_Si#1's_move": "39° from the c axis", "isotopes_in_r²SCAN": [{"change": "³⁰Si in place of ²⁸Si at Si#1", "wavenumber_cm⁻¹": 355, "shift_cm⁻¹": -10.2}], "by_method_with_64_sites_and_one_k_point_cm⁻¹": {"r²SCAN": 371, "HSE06": 381, "PBEsol": 357, "RPBE": 374}, "methods'_range_as_%_of_their_mean": 6.5}, {"r²SCAN_wavenumber_cm⁻¹": 349, "degeneracy": 1, "lies": "31% above the host's phonon bands", "shares_of_its_kinetic_energy": {"Si#1": 0.82, "As#4": 0.07, "As#3": 0.06}, "moves_for_a_longest_of_1": {"Si#1": "0.63 -0.70 -0.33", "As#2": "-0.03 0.08 -0.03", "As#3": "-0.14 0.04 0.09", "As#4": "-0.04 0.14 0.09", "As#5": "-0.08 0.04 -0.01"}, "changes_of_bonds_with_those_moves": {"Si#1–As#2": -0.43, "Si#1–As#3": -0.85, "Si#1–As#4": 0.94, "Si#1–As#5": 0.38}, "direction_of_Si#1's_move": "71° from the c axis", "isotopes_in_r²SCAN": [{"change": "³⁰Si in place of ²⁸Si at Si#1", "wavenumber_cm⁻¹": 339, "shift_cm⁻¹": -9.6}], "by_method_with_64_sites_and_one_k_point_cm⁻¹": {"r²SCAN": 352, "HSE06": 363, "PBEsol": 345, "RPBE": 358}, "methods'_range_as_%_of_their_mean": 4.9}, {"r²SCAN_wavenumber_cm⁻¹": 347, "degeneracy": 1, "lies": "30% above the host's phonon bands", "shares_of_its_kinetic_energy": {"Si#1": 0.82, "As#5": 0.09, "As#4": 0.05}, "moves_for_a_longest_of_1": {"Si#1": "0.74 0.41 0.54", "As#2": "-0.05 -0.03 -0.03", "As#3": "-0.08 -0.03 0.00", "As#4": "-0.05 -0.11 -0.09", "As#5": "-0.17 -0.02 -0.11"}, "changes_of_bonds_with_those_moves": {"Si#1–As#3": -0.32, "Si#1–As#4": -0.78, "Si#1–As#5": 1.11}, "direction_of_Si#1's_move": "57° from the c axis", "isotopes_in_r²SCAN": [{"change": "³⁰Si in place of ²⁸Si at Si#1", "wavenumber_cm⁻¹": 338, "shift_cm⁻¹": -9.6}], "by_method_with_64_sites_and_one_k_point_cm⁻¹": {"r²SCAN": 342, "HSE06": 357, "PBEsol": 341, "RPBE": 352}, "methods'_range_as_%_of_their_mean": 4.4}], "light_atoms_in_r²SCAN": [{"atom": "Si#1", "neighbours_Å": {"As#2": 2.394, "As#3": 2.418, "As#4": 2.427, "As#5": 2.428}, "principal_axes": [{"axis": "0.21 0.55 -0.81", "force_constant_eV/Å²": 11.7, "own_wavenumber_cm⁻¹": 337, "quartiles_cm⁻¹": [370, 370, 370]}, {"axis": "0.47 -0.78 -0.41", "force_constant_eV/Å²": 10.6, "own_wavenumber_cm⁻¹": 321, "quartiles_cm⁻¹": [350, 350, 350]}, {"axis": "0.86 0.30 0.42", "force_constant_eV/Å²": 10.5, "own_wavenumber_cm⁻¹": 320, "quartiles_cm⁻¹": [350, 350, 350]}]}], "bonds_by_method_with_64_sites_and_one_k_point_Å": {"mean from Si#1 to As#2, As#3, As#4 and As#5": {"r²SCAN": 2.416, "HSE06": 2.413, "PBEsol": 2.424, "RPBE": 2.413}}, "host_crystal": {"primitive_cell_Å": ["4.1530 0.0000 0.0000", "0.0000 4.1530 0.0000", "0.0000 0.0000 5.9224"], "supercell_matrices": {"64 sites": [[2, -2, 0], [2, 2, 0], [0, 0, 2]]}}, "run_times": ["r²SCAN relaxation, force constants and local modes, in VASP, in the small cell, on a 2×2×2 k-mesh (64 atoms): 2,013 s on 32 vCPUs (AMD EPYC).", "r²SCAN relaxation and displacements, in VASP, in the small cell (64 atoms): 1,391 s on 16 vCPUs (AMD EPYC).", "HSE06 relaxation and displacements, in VASP, in the small cell (64 atoms): 2,332 s on 32 vCPUs (AMD EPYC).", "PBEsol relaxation and displacements, in VASP, in the small cell (64 atoms): 417 s on 16 vCPUs (Intel Xeon).", "RPBE relaxation and displacements, in VASP, in the small cell (64 atoms): 482 s on 16 vCPUs (AMD EPYC).", "r²SCAN single point at another spin, in VASP, in the small cell (64 atoms): 130 s on 32 vCPUs (Intel Xeon)."]}